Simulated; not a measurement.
{"formula": "Ba6Sc2Al4O15", "space_group": "P2/c", "property": "phonon spectrum", "method": {"name": "harmonic phonons by finite displacements in r²SCAN", "program": "The DFT code for the forces and phonopy 4.13 for the interpolation, with our own scripts for the force constants and sums", "known_error": "In our tests of r²SCAN on insulators without moments, the highest optical frequency at Γ, without any longitudinal shift, was typically 1.3% from the measured one (91 crystals) and the entropy at 298 K 1.2% (62), with nine in ten within about 6 and 4%, but one soft polar mode was 30% too low."}, "notes": ["The force constants are from frozen waves at 8 distinct wavevectors, on a superlattice that is at least 11 Å across.", "The LO–TO splitting is from Born charges and ε∞ found by perturbation theory with r²SCAN.", "The optical frequencies at Γ are without the shift of the longitudinal modes.", "The sums over the modes are given whether or not the crystal survives to each temperature, and leave out anharmonicity and thermal expansion.", "An instability between the calculated wavevectors could be missed, as could a weak one to a uniform strain.", "The Debye temperature is that of a Debye spectrum with the same mean frequency, and can lie far from the usual one, which rests on the sound waves.", "The dispersion's lines are in the reciprocal axes of the conventional cell, and run from Γ up to the wave that doubles the primitive cell. A point with * is interpolated, which is least sure for the lowest branches, and can make a real mode imaginary. At ζ = 0 the longitudinal modes have their shift for that direction. Only the lowest and the highest modes are listed, and … stands for the rest.", "Wavevectors q are in the reciprocal axes of the conventional cell.", "The remaining notes are on the crystal's structure and ground state.", "The gap in r²SCAN is typically 20 to 30% too narrow, by our tests."], "structure": {"cell": {"a": 7.756, "b": 5.769, "c": 18.067, "beta": 92.02}, "sites": [["Ba", "2e", 0, 0.2347, 0.25], ["Ba", "2f", 0.5, 0.1926, 0.25], ["Ba", "4g", 0.0276, 0.2475, 0.5884], ["Ba", "4g", 0.4987, 0.2533, 0.5806], ["Sc", "4g", 0.2515, 0.2496, 0.4114], ["Al", "4g", 0.2226, 0.2581, 0.7715], ["Al", "4g", 0.2492, 0.2485, 0.0535], ["O", "2e", 0, 0.7205, 0.25], ["O", "4g", 0.0563, 0.2597, 0.1037], ["O", "4g", 0.2366, 0.0038, 0.4965], ["O", "4g", 0.238, 0.4933, 0.9923], ["O", "4g", 0.2444, 0.023, 0.8347], ["O", "4g", 0.2658, 0.4843, 0.3213], ["O", "4g", 0.3174, 0.1839, 0.6902], ["O", "4g", 0.4674, 0.251, 0.0889]], "relaxed_in": "r²SCAN", "starting_structure": "a guess, made by putting other elements into another crystal's structure, and relaxing or resizing it with learned potentials"}, "values": {"has_imaginary_modes": false, "highest_frequency_cm-1": 908, "optical_frequencies_at_gamma_cm-1": [41, 51, 55, 59, 63, 71, 83, 84, 84, 86, 87, 89, 91, 91, 93, 93, 96, 96, 97, 98, 98, 103, 104, 106, 108, 109, 115, 118, 120, 123, 124, 131, 133, 136, 139, 150, 151, 154, 155, 158, 160, 161, 162, 162, 166, 167, 168, 170, 171, 173, 176, 176, 178, 179, 187, 188, 189, 192, 192, 193, 199, 204, 215, 217, 217, 222, 225, 226, 231, 231, 234, 236, 237, 249, 252, 255, 266, 267, 274, 277, 285, 287, 297, 299, 307, 308, 309, 310, 313, 319, 322, 327, 331, 337, 337, 340, 347, 349, 358, 359, 360, 363, 373, 377, 394, 394, 396, 408, 413, 414, 425, 428, 430, 436, 438, 438, 446, 450, 451, 451, 457, 458, 469, 474, 474, 476, 483, 549, 549, 639, 642, 654, 664, 664, 666, 666, 674, 696, 697, 698, 699, 700, 702, 705, 710, 711, 712, 720, 758, 764, 769, 780, 790, 827, 830, 843, 870, 892, 894], "highest_longitudinal_frequency_at_gamma_cm-1": 907, "frequencies_at_zone_boundary_cm-1": {"q = (0, 0, 1/2)": [32, 32, 33, 33, 49, 49, 53, 53, 76, 76, 80, 80, 87, 87, 89, 89, 91, 91, 95, 95, 97, 97, 100, 100, 102, 102, 105, 105, 116, 116, 120, 120, 125, 125, 131, 131, 144, 144, 151, 151, 154, 154, 158, 158, 163, 163, 164, 164, 165, 165, 173, 173, 177, 177, 178, 178, 183, 183, 187, 187, 198, 198, 200, 200, 208, 208, 217, 217, 224, 224, 230, 230, 234, 234, 244, 244, 248, 248, 266, 266, 266, 266, 280, 280, 296, 296, 302, 302, 308, 308, 314, 314, 322, 322, 326, 326, 339, 339, 345, 345, 357, 357, 361, 361, 375, 375, 395, 395, 397, 397, 414, 414, 421, 421, 428, 428, 442, 442, 447, 447, 450, 450, 456, 456, 466, 466, 475, 475, 481, 481, 549, 549, 640, 640, 664, 664, 666, 666, 674, 674, 697, 697, 698, 698, 702, 702, 708, 708, 714, 714, 744, 744, 775, 775, 791, 791, 829, 829, 869, 869, 894, 894], "q = (1/2, 0, 0)": [48, 57, 58, 61, 66, 66, 72, 73, 76, 79, 80, 83, 84, 86, 88, 90, 93, 93, 94, 96, 96, 97, 100, 100, 101, 102, 108, 111, 113, 116, 116, 118, 121, 123, 123, 128, 143, 144, 145, 148, 149, 155, 158, 163, 164, 164, 168, 168, 169, 170, 173, 174, 176, 177, 181, 184, 185, 187, 187, 191, 192, 194, 198, 205, 207, 214, 218, 219, 220, 226, 229, 231, 231, 234, 237, 241, 243, 251, 260, 271, 282, 294, 295, 297, 302, 303, 305, 306, 313, 315, 316, 317, 317, 326, 327, 335, 340, 343, 344, 347, 348, 349, 350, 351, 364, 366, 368, 384, 406, 414, 416, 417, 422, 433, 435, 438, 439, 441, 444, 447, 453, 453, 458, 461, 462, 462, 464, 472, 476, 490, 538, 542, 635, 635, 647, 652, 664, 664, 665, 666, 697, 697, 698, 699, 700, 700, 709, 716, 720, 721, 741, 750, 780, 783, 785, 790, 830, 834, 845, 856, 904, 908], "q = (1/2, 0, 1/2)": [51, 51, 61, 61, 69, 69, 70, 70, 75, 75, 84, 84, 85, 85, 89, 89, 90, 90, 94, 94, 99, 99, 101, 101, 104, 104, 110, 110, 112, 112, 119, 119, 121, 121, 124, 124, 143, 143, 147, 147, 151, 151, 162, 162, 166, 166, 167, 167, 169, 169, 171, 171, 176, 176, 184, 184, 186, 186, 189, 189, 192, 192, 205, 205, 210, 210, 218, 218, 226, 226, 228, 228, 230, 230, 239, 239, 252, 252, 260, 260, 289, 289, 295, 295, 300, 300, 306, 306, 315, 315, 316, 316, 326, 326, 334, 334, 338, 338, 344, 344, 347, 347, 349, 349, 362, 362, 380, 380, 410, 410, 418, 418, 427, 427, 434, 434, 442, 442, 448, 448, 454, 454, 457, 457, 460, 460, 469, 469, 484, 484, 540, 540, 635, 635, 649, 649, 664, 664, 666, 666, 697, 697, 698, 698, 700, 700, 712, 712, 721, 721, 746, 746, 782, 782, 785, 785, 832, 832, 852, 852, 906, 906], "q = (0, 1/2, 0)": [54, 57, 58, 61, 61, 64, 65, 73, 75, 76, 76, 84, 84, 85, 85, 86, 94, 95, 95, 96, 99, 102, 105, 106, 107, 109, 113, 115, 122, 123, 124, 126, 130, 132, 133, 136, 138, 139, 144, 150, 152, 152, 157, 167, 168, 172, 172, 172, 175, 179, 185, 187, 187, 188, 192, 194, 203, 205, 207, 209, 214, 214, 217, 218, 225, 228, 229, 233, 236, 242, 249, 255, 259, 261, 265, 268, 270, 272, 273, 275, 277, 280, 284, 284, 287, 289, 293, 294, 296, 297, 305, 305, 306, 308, 308, 316, 317, 317, 320, 332, 338, 339, 354, 356, 357, 368, 376, 376, 395, 395, 398, 407, 425, 426, 429, 434, 439, 440, 443, 443, 443, 444, 452, 453, 486, 497, 497, 504, 506, 508, 543, 543, 632, 636, 640, 642, 685, 685, 688, 693, 695, 696, 701, 702, 704, 705, 708, 711, 713, 714, 742, 745, 787, 790, 794, 800, 826, 832, 833, 839, 892, 892], "q = (0, 1/2, 1/2)": [55, 55, 59, 59, 63, 63, 69, 69, 76, 76, 80, 80, 84, 84, 85, 85, 93, 93, 97, 97, 101, 101, 105, 105, 108, 108, 117, 117, 121, 121, 125, 125, 127, 127, 132, 132, 139, 139, 146, 146, 158, 158, 162, 162, 166, 166, 173, 173, 179, 179, 185, 185, 190, 190, 192, 192, 205, 205, 206, 206, 210, 210, 220, 220, 227, 227, 232, 232, 240, 240, 249, 249, 261, 261, 266, 266, 268, 268, 276, 276, 280, 280, 283, 283, 290, 290, 292, 292, 297, 297, 303, 303, 308, 308, 311, 311, 316, 316, 330, 330, 337, 337, 355, 355, 364, 364, 376, 376, 397, 397, 399, 399, 425, 425, 432, 432, 440, 440, 443, 443, 444, 444, 452, 452, 490, 490, 504, 504, 505, 505, 543, 543, 634, 634, 641, 641, 685, 685, 691, 691, 696, 696, 701, 701, 703, 703, 710, 710, 714, 714, 744, 744, 791, 791, 794, 794, 828, 828, 837, 837, 892, 892], "q = (1/2, 1/2, 1/2)": [60, 60, 64, 64, 70, 70, 73, 73, 74, 74, 84, 84, 86, 86, 92, 92, 94, 94, 99, 99, 101, 101, 103, 103, 106, 106, 110, 110, 116, 116, 120, 120, 124, 124, 129, 129, 143, 143, 148, 148, 151, 151, 164, 164, 173, 173, 180, 180, 184, 184, 192, 192, 196, 196, 206, 206, 209, 209, 211, 211, 216, 216, 221, 221, 227, 227, 229, 229, 235, 235, 244, 244, 246, 246, 260, 260, 269, 269, 275, 275, 280, 280, 286, 286, 294, 294, 297, 297, 298, 298, 305, 305, 314, 314, 316, 316, 326, 326, 336, 336, 347, 347, 350, 350, 367, 367, 374, 374, 401, 401, 409, 409, 420, 420, 422, 422, 426, 426, 446, 446, 462, 462, 475, 475, 486, 486, 487, 487, 496, 496, 534, 534, 631, 631, 636, 636, 686, 686, 689, 689, 692, 692, 695, 695, 702, 702, 710, 710, 711, 711, 739, 739, 798, 798, 804, 804, 831, 831, 835, 835, 898, 898], "q = (1/2, 1/2, 0)": [60, 60, 62, 64, 71, 71, 73, 74, 74, 74, 83, 85, 86, 88, 93, 93, 93, 96, 98, 100, 101, 101, 102, 102, 103, 106, 108, 113, 117, 118, 118, 123, 124, 125, 128, 130, 141, 145, 145, 149, 150, 152, 161, 172, 175, 178, 178, 180, 180, 182, 189, 193, 196, 197, 201, 202, 205, 213, 215, 216, 217, 219, 220, 220, 220, 225, 227, 231, 239, 239, 240, 242, 250, 250, 256, 263, 266, 267, 270, 277, 283, 284, 285, 285, 292, 295, 295, 297, 300, 302, 303, 306, 310, 311, 316, 319, 328, 330, 332, 339, 342, 348, 351, 351, 368, 369, 372, 373, 401, 403, 405, 409, 419, 420, 423, 423, 424, 426, 450, 451, 456, 458, 475, 479, 482, 484, 485, 492, 494, 496, 532, 535, 631, 633, 633, 636, 686, 686, 687, 690, 692, 692, 695, 696, 702, 702, 709, 710, 711, 711, 738, 739, 793, 800, 804, 810, 826, 832, 835, 838, 898, 898]}, "dispersion_cm-1": {"(ζ, 0, 0)": {"ζ = 0": [0, 0, 0, 41, 51, 55, 59, 63, 71, 83, 84, 86, 87, 89, 91, 91, 91, "…", 830, 847, 870, 894, 907], "ζ = 1/4*": [38, 38, 47, 55, 55, 56, 61, 68, 69, 78, 83, 87, 87, 88, 90, "…", 831, 846, 864, 899, 908], "ζ = 1/2": [48, 57, 58, 61, 66, 66, 72, 73, 76, 79, 80, 83, 84, 86, 88, "…", 834, 845, 856, 904, 908]}, "(0, ζ, 0)": {"ζ = 0": [0, 0, 0, 41, 51, 55, 59, 63, 71, 83, 84, 84, 86, 87, 89, 91, 91, "…", 837, 843, 870, 892, 894], "ζ = 1/4*": [45, 48, 50, 58, 65, 68, 68, 70, 72, 76, 79, 82, 84, 86, 88, "…", 834, 838, 852, 892, 892], "ζ = 1/2": [54, 57, 58, 61, 61, 64, 65, 73, 75, 76, 76, 84, 84, 85, 85, 86, 94, "…", 826, 832, 833, 839, 892, 892]}, "(0, 0, ζ)": {"ζ = 0": [0, 0, 0, 41, 51, 55, 59, 63, 71, 83, 84, 84, 86, 87, 89, 91, 91, "…", 830, 869, 870, 894, 894], "ζ = 1/4*": [16, 17, 27, 41, 45, 51, 52, 69, 73, 77, 82, 83, 87, 87, 89, "…", 829, 869, 870, 894, 894], "ζ = 1/2": [32, 32, 33, 33, 49, 49, 53, 53, 77, 77, 80, 80, 87, 87, 89, 89, 91, 91, 95, 95, 97, 97, 100, 100, 102, 102, 105, 105, 116, 116, "…", 775, 775, 791, 791, 829, 829, 869, 869, 894, 894]}}, "density_of_states": {"bin_width_cm-1": 50, "percent_of_modes": [1, 13, 11, 11, 10, 7, 9, 5, 7, 6, 2, 0, 2, 5, 5, 3, 2, 1, 0]}, "mean_frequency_cm-1": 335, "mean_frequency_by_element_cm-1": {"Ba": 107, "Sc": 269, "Al": 484, "O": 395}, "debye_temperature_of_the_mean_frequency_K": 642, "widest_gap_cm-1": 81, "branch_groups": [{"branches": 130, "range_cm-1": [0, 508], "kinetic_energy_percent": {"O": 52, "Ba": 28, "Al": 11}}, {"branches": 2, "range_cm-1": [532, 550], "kinetic_energy_percent": {"Al": 66, "O": 31}}, {"branches": 18, "range_cm-1": [631, 721], "kinetic_energy_percent": {"O": 70, "Al": 29}}, {"branches": 6, "range_cm-1": [733, 810], "kinetic_energy_percent": {"O": 77, "Al": 23}}, {"branches": 4, "range_cm-1": [825, 875], "kinetic_energy_percent": {"O": 61, "Al": 39}}, {"branches": 2, "range_cm-1": [891, 908], "kinetic_energy_percent": {"O": 84, "Al": 16}}], "zero_point_energy_meV_per_atom": 62.3, "vibrational_free_energy_meV_per_atom": {"50 K": 62, "100 K": 60, "200 K": 48, "298 K": 29, "600 K": -67, "1000 K": -251}, "vibrational_entropy_J_per_K_mol_atoms": {"50 K": 1.9, "100 K": 6.5, "200 K": 15.4, "298 K": 22.6, "600 K": 37.7, "1000 K": 49.8}, "isochoric_heat_capacity_J_per_K_mol_atoms": {"50 K": 4.1, "100 K": 9.5, "200 K": 16.1, "298 K": 19.5, "600 K": 23.2, "1000 K": 24.3}, "isochoric_specific_heat_at_298_K_J_per_g_K": 0.418, "mean_on_site_force_constant_N_per_m": {"Ba": 115, "Sc": 227, "Al": 445, "O": 192}, "rms_displacement_along_one_axis_at_298_K_Å": {"Ba": 0.083, "Sc": 0.078, "Al": 0.064, "O": 0.093}, "rms_displacement_along_one_axis_at_0_K_Å": {"Ba": 0.036, "Sc": 0.043, "Al": 0.042, "O": 0.061}, "rms_displacement_by_axis_at_298_K_Å": {"Ba": {"a": 0.08, "b": 0.084, "c": 0.086}, "Sc": {"a": 0.104, "b": 0.06, "c": 0.063}, "Al": {"a": 0.067, "b": 0.062, "c": 0.064}, "O": {"a": 0.095, "b": 0.093, "c": 0.091}}}, "ground_state": {"method": "r²SCAN", "program": "dft", "energy_above_hull_meV_per_atom": 0, "magnetic_order": "none"}, "notes_on_the_results": {"notes": ["The zone's boundary is listed only where a wave doubles the cell. The softest mode there has 70% of its kinetic energy on Ba and 16% on O, and moves the atoms mostly along b. Ba moves furthest."]}, "run_times": {"this_property": ["r²SCAN single point, 373 runs: from 20 s (54 atoms, 32 k-points) to 5.9 min (108 atoms, 16 k-points) on 16 vCPUs, summing to 9.6 h.", "r²SCAN DFPT permittivity and Born charges with their ground state (54 atoms, 12 k-points, further k-points of its own for the field's response): 30 s on 16 vCPUs (AMD EPYC).", "phonopy, phonon spectrum and thermal properties from given force constants (54 atoms): 16 s on 4 vCPUs (AMD EPYC).", "phonopy, phonon density of states from given force constants (54 atoms): 5 s on 4 vCPUs (AMD EPYC).", "phonopy, phonon dispersion from given force constants (54 atoms): 2 s on 4 vCPUs (AMD EPYC).", "Together these used 154 vCPU-hours."]}}